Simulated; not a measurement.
{"formula": "Li7MnN4", "space_group": "P4_2/nmc", "property": "band gap", "method": {"name": "HSE06, without phonons or spin–orbit coupling", "program": "dft", "known_error": "In our tests on 44 magnetic insulators of 3d metals, HSE06 missed the measured gap, mostly an edge of absorption, by 0.7 eV on average, and was usually too wide."}, "notes": ["Whether the gap is direct is judged in the zone of the magnetic cell, which is twice as large as the crystal's primitive cell and folds its bands.", "The remaining notes are on the crystal's structure and ground state.", "r²SCAN can choose the wrong magnetic order, or give one to a crystal that really has none."], "values": {"band_gap_eV": 2.37, "gap_type": "indirect", "least_direct_gap_eV": 2.51}, "structure": {"origin_choice": 2, "cell": {"a": 6.67, "c": 4.807}, "sites": [["Li", "2a", 0.75, 0.25, 0.75], ["Li", "4d", 0.25, 0.25, 0.1539], ["Li", "8f", 0.0121, 0.9879, 0.25], ["Mn", "2b", 0.75, 0.25, 0.25], ["N", "8g", 0.25, 0.5257, 0.9591]], "relaxed_in": "r²SCAN", "starting_structure": "a guess, made by putting other elements into another crystal's structure, and relaxing or resizing it with learned potentials"}, "ground_state": {"method": "r²SCAN", "program": "dft", "energy_above_hull_meV_per_atom": 0, "band_gap_eV": 1.19, "magnetic_order": "antiferromagnetic"}, "run_times": {"this_property": ["HSE06 single point with band energies (48 atoms, 3×3×3 k-mesh, bands at 9 k-points, spin-polarised): 2.4 min on 16 vCPUs (Intel Xeon)."]}}